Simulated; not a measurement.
{"reaction": "RuO4 + BH3 → RuH(O)3(BH2O)", "what": "Addition in the gas: the B–H bond of BH3 adds across Ru=O, with H going to Ru.", "about": "One reaction of two uncharged molecules in the gas. The first is a precursor for atomic layer or chemical vapour deposition, a fragment of one or the product of its earlier exchanges, and the other a co-reactant, etchant, by-product or radical that it may meet. Such reactions run where doses overlap, and are only analogues of those on a surface. The reaction was listed by rule, so the same pair may react faster in another way, and its molecules may never have been made. Each is taken as a monomer, though some, such as BH3 and many of Al's, dimerise. Formulas show which atoms are joined, and no multiple bonds.", "method": {"program": "PySCF 2.15.1, in Gaussian basis sets with density fitting. Elements beyond Kr have scalar-relativistic core potentials, and lighter ones no relativity.", "search": "The learned potential OrbMol-v2 searched each molecule's shapes, conformers and spins. It sought the path from random guesses with the bonds half made, and by drawing the free molecules together, and followed each saddle down on both sides. Isomers of one complex are taken to interconvert freely.", "structures": "The lowest few forms of each molecule and the lowest path's saddles were relaxed in ωB97X-D3(BJ), in def2-TZVP with def2-SVP on C and H. So were that path's intermediates, and the reactants' complex and the deepest one where the potential binds them by over 34 kJ/mol, in one whole spin. That functional also gave the harmonic vibrations (by finite differences), the dipoles, the Mayer bond orders and the Hirshfeld charges, whose free atoms are spherical, spin-restricted Hartree–Fock ones. A structure that is marked as repeated is ωB97X-V's instead, as are its vibrations.", "energies": "Single points on those structures in def2-TZVPD, with no counterpoise correction. ωB97M-V is the main method, and each molecule has the spin that is lowest in it. Open shells are unrestricted, and so is a singlet saddle, pair's complex or molecule with a partly filled d shell, where ωB97X-D3(BJ) finds that lower. Those states were tested for stability only in that functional, from which the others start. The d⁰ molecules of Cr, Ru and Os were tested too, unless a doubt says otherwise, but are taken as open shells only where all four functionals prefer that by 8 kJ/mol or more, since exact exchange favours it. Other singlet molecules are restricted and untested. r²SCAN has no exact exchange, and usually puts barriers too low. Spin–orbit coupling is left out, but for the levels of free O, OH and halogen atoms, which are from separate first-order PBE0 runs in our DFT code.", "CCSD(T)": "On restricted Hartree–Fock orbitals with a frozen core, in def2-TZVPP, plus MP2's change on going to def2-QZVPP. It isn't extrapolated to a complete basis. Transition metals' outer s and p shells, and the d shells of Ga to Br and In to I, are correlated in these valence bases with no counterpoise correction, which overbinds their saddles and complexes (by up to 26 kJ/mol, or 39%, in a few tests in MP2).", "thermal_terms": "Ideal gases at 1 bar, of rigid rotors with unscaled harmonic vibrations, each in one conformer. The entropy of modes under about 100 cm⁻¹ is damped by Grimme's formula. All the methods share these terms."}, "known_errors": ["Against measurements on small molecules, ωB97M-V missed three of our five marks. Its reaction enthalpies are off by 7 kJ/mol on average (8%) in 27 cases with no transition metal, which passed, and by 20 (24%) in 14 with one, which missed. Its 16 rates of abstraction are off threefold on average, which passed. Its 12 other rates are off twentyfold, and their changes between like cases by 106%, which missed. The worst are its only two of transition metals: Ti(NMe2)4 with NH3 is ten million times too slow, for no known reason, and Fe(CO)4 with H2, which changes spin, 20,000 times too fast. Its 20 activation energies are off by 7 kJ/mol (42%), which missed. In that order CCSD(T), which lacks that Ti case, is off by 6%, 16%, elevenfold, eightfold and 21%. Four more cases have no calculated rate. Nearly all the rates are of silanes and germanes, and none is of Mo, W, Ru, Rh or Ir, nor of an exchange between centres, a silylation, an addition to an oxo or a transfer of O.", "In 47 random cases with a rate, most of them small, a separate search from other random starts gave one over ten times higher in 1 (2%), by 300,000 times, and over ten times lower in 2.", "DFT refines only the potential's lowest saddle for a stage, unless that fails. "], "molecules": {"RuO4": {"spin": "singlet", "charges_e": ["Ru +1.07"], "dipole_D": 0.0, "symmetry_number": 12}, "BH3": {"spin": "singlet", "reacting_bonds": ["B–H 1.20 Å, order 0.98"], "charges_e": ["B +0.18"], "dipole_D": 0.0, "symmetry_number": 6}, "RuH(O)3(BH2O)": {"spin": "singlet", "reacting_bonds": ["Ru–H 1.58 Å, order 0.85", "B–O 1.34 Å, order 1.28"], "charges_e": ["Ru +0.97", "B +0.18"], "dipole_D": 1.22, "symmetry_number": 1}}, "the_parted_bond_in_the_product": "B–H 2.38 Å, order 0.00", "reaction_enthalpy_at_298_K_kJ_mol": {"ωB97M-V": -86.0, "PW6B95-D3(BJ)": -84.0, "PBE0-D3(BJ)": -83.0, "r²SCAN-D4": -73.4, "CCSD(T)": -70.4, "range": "15.6 kJ/mol, 20% of their mean size", "signs": "agree"}, "of_which_zero_point_kJ_mol": 10.6, "reaction_entropy_at_298_K_J_mol_K": -121.2, "ωB97M-V_reaction_free_energy_at_1_bar_kJ_mol": {"100 °C": -40.5, "200 °C": -28.1, "300 °C": -15.8, "400 °C": -3.6}, "paths": [{"whole_spin": "singlet", "tries": 64, "path": "The lowest found, which DFT didn't confirm whole, so it has no rate. A lower one may exist.", "stages": [{"no_saddle_in_DFT": "The potential has one between the reactants' complex and an intermediate with both the old and the new bonds. DFT converged one from it, but its descents didn't reach those minima.", "electronic_energy_of_the_potentials_saddle_over_the_free_reactants_kJ_mol": {"ωB97M-V": -24.2, "PW6B95-D3(BJ)": -41.6, "PBE0-D3(BJ)": -44.3, "r²SCAN-D4": -53.7, "range": "29.5 kJ/mol, 72% of their mean size", "signs": "agree"}}, {"repeated": "So it was repeated in ωB97X-V, which gave any structure and vibrations here. ", "saddle_between": "an intermediate with both the old and the new bonds and the product, by descents in DFT", "imaginary_mode_cm-1": "120i", "enthalpy_over_the_free_reactants_at_298_K_kJ_mol": {"ωB97M-V": -34.2, "PW6B95-D3(BJ)": -38.1, "PBE0-D3(BJ)": -39.8, "r²SCAN-D4": -35.0, "range": "5.6 kJ/mol, 15% of their mean size", "signs": "agree"}, "of_which_zero_point_kJ_mol": 4.9, "entropy_at_298_K_J_mol_K": -127.9, "parting": ["B–H 1.50 Å, order 0.29"], "forming": ["Ru–H 1.73 Å, order 0.55", "B–O 1.43 Å, order 0.94"], "other_bonds_between_the_two": ["Ru–B 2.43 Å, order 0.21"], "charge_on_the_first_reactants_atoms_e": 0.02, "spin_on_them": -0.07, "structure_Å": "Ru 0.00 0.00 0.00; O -0.94 1.17 0.80; O -1.19 -0.69 -1.04; O 1.23 0.63 -0.87; O 0.24 -1.73 0.61; B 1.07 -1.35 1.71; H 2.26 -1.46 1.59; H 0.54 -1.28 2.79; H 0.83 0.12 1.52"}]}], "doubts": ["Some of these results are doubtful; see the notes after them."], "notes_on_the_results": {"doubts": ["In ωB97X-D3(BJ) RuH(O)3(BH2O) has a singlet form at least 334 kJ/mol lower, in which a new H–O bond has formed, so it may not last.", "The singlet saddle mixes spins (⟨S²⟩ is 0.62 in ωB97M-V, for 0), so one determinant describes it poorly, and nothing was projected out.", "DFT didn't confirm the potential's lowest saddle for a stage of the singlet path, so the one given is from its next, which was up to 39 kJ/mol higher."]}, "run_times": ["search over shapes, conformers and spins, with the learned potential OrbMol-v2, 3 runs (4 to 9 atoms): 12 to 42 s each on 4 vCPUs (AMD EPYC, Intel Xeon).", "ωB97X-D3(BJ) relaxations and vibrations, and single points in four functionals, in PySCF, 4 runs (5 to 9 atoms): 175 to 1,691 s each on 8 vCPUs (AMD EPYC, Intel Xeon).", "ωB97X-D3(BJ) relaxations and vibrations, and single points in four functionals, in PySCF (4 atoms): 14 s on 4 vCPUs (AMD EPYC).", "search for a reaction's path, with the learned potential OrbMol-v2 (9 atoms): 223 s on 16 vCPUs (AMD EPYC).", "ωB97X-D3(BJ) saddle search and vibrations, and single points in four functionals, in PySCF, 2 runs (9 atoms): 2,340 to 4,686 s each on 8 vCPUs (AMD EPYC).", "ωB97X-V saddle search and vibrations, and single points in four functionals, in PySCF (9 atoms): 4,731 s on 32 vCPUs (Intel Xeon).", "ωB97X-D3(BJ) relaxation of a complex, its vibrations, and single points in four functionals, in PySCF, 2 runs (9 atoms): 471 to 498 s each on 8 vCPUs (AMD EPYC).", "ωB97X-V relaxation of a complex, its vibrations, and single points in four functionals, in PySCF (9 atoms): 600 s on 32 vCPUs (AMD EPYC).", "CCSD(T) in a triple-zeta basis, and MP2 in that and a quadruple-zeta one, in PySCF (5 atoms): 329 s on 8 vCPUs (AMD EPYC).", "CCSD(T) in a triple-zeta basis, and MP2 in that and a quadruple-zeta one, in PySCF (4 atoms): 5 s on 4 vCPUs (AMD EPYC).", "CCSD(T) in a triple-zeta basis, and MP2 in that and a quadruple-zeta one, in PySCF (9 atoms): 938 s on 16 vCPUs (AMD EPYC)."]}